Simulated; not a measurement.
{"title": "Diffusion of Be through NbC, as an interstitial", "series": ["Be in conducting carbides, between the sites", "Guests in NbC, between the sites"], "method": "Plane-wave PAW DFT in our DFT code, in a neutral periodic cell of the ideal crystal, of fixed size, at 0 K, with no zero-point energy or spin–orbit coupling. The learned potential PET-OMat-S 1.0 proposed starting structures, and gives none of the values. r²SCAN relaxed them with quicker settings: a 2×2×2 k-mesh, a smearing of 0.2 eV, coarser grids, larger cores for a host's late metals, and plane waves that fade out around 390 eV. r²SCAN's energies are single points at those structures, on a 5×5×5 mesh (interpolated from a coarser one) with that cutoff at 390 eV and a search for lower electronic and magnetic states, and are extrapolated from a smearing of 0.1 eV to none. PBEsol, RPBE and optB86b-vdW gave single points on the coarse mesh, with spin only where r²SCAN has moments and with those structures stretched to each one's own lattice, and take r²SCAN's correction for the mesh.", "search": "The potential found 8 forms and tried 35 paths between them. r²SCAN then made 8 relaxations, screened the saddles that could matter by single points, and made 1 climbing-image elastic band, from bent starts. No saddle's vibrations were calculated. The search lets the guest push out a host atom that stays near, but adds no other defect to the ideal crystal. This is diffusion through the perfect lattice, while in a real film grain boundaries are often much faster.", "definitions": "The migration barrier is the highest saddle of the lowest path found on which the guest can travel without end, over the defect's lowest form. The highest saddle over the guest's own element is the solution energy plus the barrier. The guest comes from hexagonal close-packed Be. The host's formation energy takes its carbon from diamond. A relaxation volume is by how much the defect would swell a free crystal, and directions are on the conventional cell's three axes.", "known_errors": "Interstitials' barriers in compounds haven't been checked against measurements. In tests, a final mesh 1.6 times as dense moved 9 barriers by 0.01 eV on average (0.4% of their size, and 0.03 eV at most), and 21 vacancies' formation energies by 0.03 eV on average (1.4% of their size, and 0.13 eV at most). Cells of twice the size moved 14 barriers by 0.09 eV on average (3.0% of their size, and 0.39 eV at most), and 12 vacancies' formation energies by 0.07 eV on average (2.3% of their size, and 0.29 eV at most). VASP in our DFT code's place moved 7 barriers by 0.01 eV on average (0.3% of their size, and 0.02 eV at most), and 4 vacancies' formation energies by 0.01 eV on average (0.3% of their size, and 0.02 eV at most). The search can miss a lower path or form. Of 53 routes that a test searched again, twice as hard and with other potentials, 4 ended with a saddle or a resting form over 0.1 eV lower, and 2 with one that much higher, by up to 23% of the barrier. ", "host": {"name": "NbC", "structure": "rock salt", "space_group": "Fm-3m (225)", "r²SCAN lattice constants, Å": [4.482, 4.482, 4.482], "r²SCAN bulk modulus, GPa": 311, "supercell": "128 sites, at least 12.68 Å from their images", "formation energy, eV per atom": {"r²SCAN": -0.69, "PBEsol": -0.63, "RPBE": -0.61, "optB86b-vdW": -0.65}, "r²SCAN mean Bader charges, e": {"Nb": 1.85, "C": -1.85}, "r²SCAN chemical potentials, in eV from the pure elements'": {"Nb-rich (where C vacancies cost nothing)": {"Nb": -1.32, "C": -0.06}, "C-rich": {"Nb": -1.38, "C": 0.0}}}, "values": {"migration barrier, eV": {"r²SCAN": 2.12, "PBEsol": 2.26, "RPBE": 2.09, "optB86b-vdW": 2.14}, "solution energy, eV": {"r²SCAN": 2.87, "PBEsol": 2.81, "RPBE": 2.76, "optB86b-vdW": 2.79}, "highest saddle over the guest's own element, eV": {"r²SCAN": 5.0, "PBEsol": 5.06, "RPBE": 4.85, "optB86b-vdW": 4.93}, "directions": "That barrier is for travel in all three dimensions.", "agreement": "r²SCAN, PBEsol, RPBE and optB86b-vdW put the migration barrier from 2.09 to 2.26 eV, a spread of 8% of r²SCAN's value."}, "rates": {"about": "Each is log₁₀ of a rate in s⁻¹, as ν exp(−E/kT) with that functional's energy. ν is 15 THz, the frequency in a sine-shaped well of the limiting hop's r²SCAN height, length and mass. That leaves out the entropy and the number of equivalent hops, which can add two or more decades, and an error of 0.1 eV is 0.75 decades at 400 °C.", "one interstitial's passages over the highest saddle": {"100 °C": {"r²SCAN": -15.5, "PBEsol": -17.3, "RPBE": -15.0, "optB86b-vdW": -15.7}, "400 °C": {"r²SCAN": -2.7, "PBEsol": -3.7, "RPBE": -2.4, "optB86b-vdW": -2.8}, "800 °C": {"r²SCAN": 3.2, "PBEsol": 2.6, "RPBE": 3.4, "optB86b-vdW": 3.1}}}, "the lowest form, in r²SCAN": {"form": "The guest lies off the sites, 1.93 Å from the nearest.", "guest's nearest atoms' distances, Å": {"C": [1.83, 1.85, 1.85, 1.85], "Nb": [2.22, 2.22, 2.22, 2.23]}, "guest's Bader charge, e": 1.57, "guest's Bader volume, Å³": 1.5, "guest's moment, μB": 0.0, "relaxation volume, Å³": 7.8, "atoms around the guest (x y z from it, Å)": "C -1.06 -1.06 -1.06; C -1.06 1.07 1.07; C 1.07 -1.06 1.07; C 1.07 1.07 -1.06; Nb -1.28 1.30 -1.28; Nb -1.28 -1.28 1.30; Nb 1.30 -1.28 -1.28; Nb 1.28 1.28 1.28"}, "the highest saddle, in r²SCAN": {"on a hop in which": "the guest moves 2.24 Å", "guest's nearest atoms' distances, Å": {"C": [1.62, 1.62], "Nb": [2.05, 2.05]}, "guest's Bader charge, e": 1.56, "guest's Bader volume, Å³": 1.6, "guest's moment, μB": 0.0, "relaxation volume, Å³": 10.5, "atoms around the guest (x y z from it, Å)": "C 1.15 0.00 -1.14; C -1.14 0.00 1.15; Nb -1.45 0.01 -1.45; Nb 1.45 -0.02 1.45; Nb 1.12 2.24 -1.12; Nb -1.12 2.24 1.12; C -1.15 -2.22 -1.15; Nb -1.12 -2.24 1.13; Nb 1.13 -2.24 -1.12; C 1.15 2.22 1.15; C -1.15 2.22 -1.15; C 1.15 -2.23 1.15"}, "path": {"about": "Energies here are r²SCAN's with the quicker settings, over form A, which is the lowest with the final ones. These hops can be repeated without end, and each round advances the guest by 2.24 Å along [0 0 1] on average.", "forms": {"A": {"energy, eV": 0.0, "form": "The guest lies off the sites, 1.93 Å from the nearest."}}, "hops": [{"from": "A", "to": "A", "in which": "the guest moves 2.24 Å", "top, eV": 2.16}]}, "notes_on_the_results": {"doubts": ["In PBEsol and RPBE, unlike r²SCAN, this ideal crystal would gain by forming vacancies or its elements at any chemical potentials, so they have no values at the limits. In PBEsol that may come only from a slight distortion of the perfect supercell."]}, "run_times": ["r²SCAN relaxation of the perfect supercell, in our DFT code (128 atoms): 99 s on 16 vCPUs (AMD EPYC).", "r²SCAN single points at the full cutoff, on the fine mesh with a search for lower electronic states, and on the coarse mesh, in our DFT code (128 atoms): 658 s on 16 vCPUs (AMD EPYC).", "single points in PBEsol, RPBE, optB86b-vdW, in our DFT code (128 atoms): 96 s on 8 vCPUs (AMD EPYC).", "relaxations of a reference crystal or molecule in each functional, in our DFT code, 8 runs (1 to 8 atoms): 4 to 12 s each on 8 vCPUs (AMD EPYC).", "a search for forms and paths with the learned potential PET-OMat-S 1.0, which only proposes structures (129 atoms): 591 s on 8 vCPUs (AMD EPYC).", "a stretch of the search for the lowest path, which is many r²SCAN relaxations and elastic bands, in our DFT code (129 atoms): 54 s on one H100.", "r²SCAN single points at the full cutoff, on the fine mesh with a search for lower electronic states, and on the coarse mesh, in our DFT code, 2 runs (129 atoms): 30 to 35 s each on one H100.", "single points in PBEsol, RPBE, optB86b-vdW, in our DFT code (129 atoms): 15 s on one H100."]}